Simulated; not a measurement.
{"material": "F-43m AlAs(110) on Fm-3m K₂Se(110)", "family": "junctions of semiconductors and insulators", "design": {"substrate": "K2Se", "film": "AlAs", "fit": 1}, "method": "One abrupt interface between two stoichiometric slabs in vacuum, at 0 K, with the film strained to the substrate. Indices are on the axes of each space group's standard setting. Each crystal was relaxed beforehand in r²SCAN+rVV10 in VASP. The learned potential PET-MAD ranked its faces and endings, and with D3 chose the arrangement, and but for magnetic metals and some other magnets set the film's thinning and inner displacements and each slab's far face, which DFT holds as they are. r²SCAN+rVV10 in our DFT code (PAW, 480 eV, dipole correction) relaxed up to 6 Å on each side of the interface, and the same atoms of each slab alone, for up to three pairs of endings. The values are those of the pair with the highest work of separation less the cost of its two cuts, which is the potential's less what the bare slabs gain in DFT. Band edges are those of the unstrained bulk crystals in HSE06, plus any spin–orbit shift from r²SCAN in VASP, lined up by the atoms' potentials in each slab's middle, and followed to the interface along any field there.", "check_against_measurements": {"summary": "The valence offsets were compared with published measurements on 103 pairs, whatever face was measured, and the conduction offsets on 40, many of them derived from measured gaps. They were 0.91 and 0.93 eV off (root mean square). Half of the valence offsets were within 0.38 eV, but 19 missed by over 1 eV, and the worst by 3.9 eV. Sorted afterwards, those with a face that is said to be made neutral by a partly filled plane, or with a warning of a field, did no better than predicting no change, and those with a gap of over 6 eV were about 1.2 eV off. The work and the dipole are unchecked. About a fifth of the library was added after this comparison: most of its magnets, ordered alloys and semimetals, every crystal of over 24 atoms, and those with Pr, Nd or a noble gas.", "properties": {"valence offset": {"bar": "missed, with a mean error in a change of 0.92 eV, against a bar of 0.35 and 1.76 for predicting no change", "least_change_taken_as_resolved": "0.95 eV"}, "conduction offset": {"bar": "missed, with a mean error in a change of 0.70 eV, against a bar of 0.35 and 1.42 for predicting no change", "least_change_taken_as_resolved": "0.95 eV"}}}, "known_limit": "Our DFT code often warns that a k-mesh, which is shifted off Γ, lacks the crystal's symmetry. For 107 bulk crystals with that warning, the HSE06 gaps were within 0.1 eV of VASP's. Its effect on the slabs is untested.", "warnings": ["Nothing tests how far the two crystals would react in time, or whether this interface could be grown. Other faces, endings or oxygen contents can give very different values."], "caution": "Some of these results are doubtful; see the notes after them.", "substrate": {"formula": "K2Se", "space_group": "Fm-3m", "lattice_lengths_A": [7.636, 7.636, 7.636], "face": "(110)", "cells_in_the_ending": 1, "outer_planes_before_relaxing": "K₂Se, K₂Se at 2.7 Å", "on_the_relaxed_bare_face": "each element's outermost atom lies at a depth of 0.0 Å for K and 0.1 Å for Se", "hse06_gap_eV": 2.96, "r2scan_rvv10_gap_without_spin_orbit_coupling_eV": 2.48, "spin_orbit_coupling_included": true, "bare_ionisation_energy_eV": 4.56, "bare_electron_affinity_eV": 1.6}, "film": {"formula": "AlAs", "space_group": "F-43m", "lattice_lengths_A": [5.667, 5.667, 5.667], "face": "(110)", "cells_in_the_ending": 1, "outer_planes_before_relaxing": "AlAs, AlAs at 2.0 Å", "on_the_relaxed_bare_face": "each element's outermost atom lies at a depth of 0.0 Å for As and 0.7 Å for Al", "note": "The lattice lengths are the unstrained crystal's, and the bare levels the strained film's.", "hse06_gap_eV": 1.98, "r2scan_rvv10_gap_without_spin_orbit_coupling_eV": 1.76, "spin_orbit_coupling_included": true, "bare_ionisation_energy_eV": 5.54, "bare_electron_affinity_eV": 3.56}, "fit": "2 cells of AlAs(110) on 1 of K₂Se(110), with [001] along [1-10], in 41.2 Å² and 57 atoms; the film is strained by −4.7% and −4.7% in the plane and +3.2% along its normal", "values": {"valence_offset_eV": 1.57, "conduction_offset_eV": 0.59, "work_of_separation_J_per_m2": 0.69, "shortest_distance_across_A": 2.43, "interface_dipole_eV": 2.56, "alignment": "staggered (type II), with the lower conduction edge in K₂Se and the higher valence edge in AlAs"}, "standard_errors": {}, "definitions": {"valence_offset_eV": "The film's valence edge less the substrate's.", "conduction_offset_eV": "The film's conduction edge less the substrate's.", "work_of_separation_J_per_m2": "The energy to part the interface into two relaxed slabs, with the film still strained.", "shortest_distance_across_A": "The shortest distance between an atom of the substrate and one of the film.", "interface_dipole_eV": "How far joining raises the film's levels against the substrate's, from where a common vacuum level puts them."}, "search": ["the learned potential PET-MAD, with D3's dispersion, relaxed 32 placings, and has a work of separation of 0.73 J/m² for this one", "K₂Se ends, before relaxing and in one cell of its face, in K₂Se, K₂Se at 2.7 Å", "AlAs ends, before relaxing and in one cell of its face, in AlAs, AlAs at 2.0 Å"], "other_endings": [], "bonding": "shortest distance across 2.43 Å (Al–Se, the film's atom first); contacts within 1.17 times their covalent radii and 0.7 Å of both atoms' shortest: Al–Se 2.4 per nm² at 2.43 Å, As–K 7.3 per nm² at 3.09–3.49 Å, Al–K 2.4 per nm² at 3.45 Å", "structure": {"cell_A": [[5.4, 0.0, 0.0], [0.0, 7.636, 0.0], [0.0, 0.0, 50.4]], "symbols": "K K Se K K Se K K Se K K Se K K Se K K Se K K Se Al As Al As Al As Al As Al As Al As Al As Al As Al As Al As Al As Al As Al As Al As Al As Al As Al As Al As", "substrate_atoms": 21, "positions_from_the_learned_potential_A": [[2.7, 1.77, 7.57], [2.7, 5.87, 7.57], [5.39, 7.63, 7.71], [5.4, 5.72, 10.29], [5.4, 1.92, 10.28], [2.69, 3.82, 10.17], [2.7, 1.91, 12.93], [2.7, 5.73, 12.93], [0.0, 0.0, 12.93], [0.0, 5.73, 15.63], [5.4, 1.91, 15.63], [2.7, 3.82, 15.63], [2.7, 1.91, 18.33], [2.7, 5.73, 18.33], [0.0, 0.0, 18.33], [5.36, 5.76, 21.09], [0.12, 2.03, 20.86], [2.73, 3.82, 21.01], [3.13, 1.23, 22.99], [1.53, 4.47, 24.11], [0.48, 0.03, 23.64], [4.67, 0.32, 42.09], [3.48, 2.23, 42.83], [2.44, 2.23, 40.61], [1.0, 0.32, 40.44], [5.1, 0.32, 38.4], [3.67, 2.23, 38.46], [2.43, 2.23, 36.36], [1.0, 0.32, 36.36], [5.13, 0.32, 34.3], [3.7, 2.23, 34.3], [2.43, 2.23, 32.23], [1.0, 0.32, 32.23], [5.14, 0.33, 30.14], [3.68, 2.22, 30.15], [2.43, 2.16, 28.05], [0.93, 0.32, 28.01], [5.02, 0.31, 25.9], [3.56, 2.25, 25.9], [4.67, 4.14, 42.09], [3.48, 6.05, 42.83], [2.44, 6.05, 40.61], [1.0, 4.14, 40.44], [5.1, 4.14, 38.4], [3.67, 6.05, 38.46], [2.43, 6.05, 36.36], [1.0, 4.14, 36.36], [5.13, 4.14, 34.3], [3.7, 6.05, 34.3], [2.43, 6.05, 32.23], [1.0, 4.14, 32.23], [5.1, 4.14, 30.22], [3.69, 6.07, 30.16], [2.44, 6.11, 28.07], [1.06, 4.14, 28.22], [4.63, 4.17, 26.71], [3.53, 6.06, 25.91]], "relaxed_positions_A": [[2.7, 1.77, 7.57], [2.7, 5.87, 7.57], [5.39, 7.63, 7.71], [5.4, 5.72, 10.29], [5.4, 1.92, 10.28], [2.69, 3.82, 10.17], [2.7, 1.91, 12.93], [2.7, 5.73, 12.93], [0.0, 0.0, 12.93], [0.0, 5.73, 15.63], [5.4, 1.91, 15.63], [2.7, 3.82, 15.63], [2.7, 1.91, 18.33], [2.7, 5.73, 18.33], [0.0, 0.0, 18.33], [5.35, 5.75, 21.1], [0.1, 2.02, 20.89], [2.72, 3.81, 20.98], [3.09, 1.23, 23.03], [1.52, 4.47, 24.14], [0.45, 0.02, 23.62], [4.67, 0.33, 42.13], [3.48, 2.24, 42.87], [2.44, 2.23, 40.65], [1.0, 0.32, 40.48], [5.1, 0.33, 38.43], [3.67, 2.24, 38.49], [2.43, 2.24, 36.4], [1.0, 0.33, 36.4], [5.13, 0.33, 34.33], [3.7, 2.24, 34.33], [2.43, 2.24, 32.27], [1.0, 0.33, 32.27], [5.15, 0.33, 30.17], [3.68, 2.22, 30.17], [2.44, 2.17, 28.06], [0.93, 0.32, 28.02], [5.05, 0.31, 25.9], [3.58, 2.26, 25.9], [4.67, 4.15, 42.13], [3.48, 6.05, 42.87], [2.44, 6.05, 40.65], [1.0, 4.14, 40.48], [5.1, 4.15, 38.43], [3.67, 6.05, 38.49], [2.43, 6.05, 36.4], [1.0, 4.14, 36.4], [5.13, 4.14, 34.33], [3.7, 6.05, 34.33], [2.43, 6.05, 32.27], [1.0, 4.14, 32.27], [5.11, 4.14, 30.24], [3.69, 6.07, 30.19], [2.45, 6.11, 28.08], [1.07, 4.14, 28.22], [4.64, 4.18, 26.72], [3.54, 6.08, 25.91]], "largest_force_eV_per_A": 0.051}, "notes_on_the_results": {"warnings": ["The joined cell has rearranged, moving an atom of K in K₂Se by 1.8 Å, and another search could end elsewhere."]}, "run_times": ["structure search with the learned potential PET-MAD and D3 (57 atoms): 148 s on 16 vCPUs (AMD EPYC).", "r²SCAN+rVV10 potentials and edges of a bulk crystal in our DFT code, 2 runs (2 to 3 atoms): 4 to 5 s each on 16 vCPUs (AMD EPYC).", "HSE06 band edges of a bulk crystal in our DFT code, 2 runs (2 to 3 atoms): 6 to 11 s each on 16 vCPUs (AMD EPYC).", "r²SCAN+rVV10 relaxation of a slab in our DFT code, 3 runs (21 to 57 atoms): 17 to 55 s each on 16 vCPUs (AMD EPYC).", "r²SCAN+rVV10 single point of a slab in our DFT code, 3 runs (21 to 57 atoms): 14 to 47 s each on 16 vCPUs (AMD EPYC)."]}